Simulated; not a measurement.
{"formula": "Ti3Ru4In", "space_group": "R-3m", "property": "orbital make-up of the electronic states", "method": {"name": "r²SCAN, with Löwdin's projections of the states", "program": "our DFT code", "known_error": "In our tests on 61 crystals, our DFT code and VASP agreed within 0.05 eV on a centre and 1 point on a share nine times in ten, but another choice of orbitals often changes a share by 10 to 60% of itself, and typically moves a centre by 0.1 eV, or by 0.3 for an early metal's d and 0.7 for a metal's p."}, "notes": ["Our DFT code projects the states on free atoms' orbitals, made orthogonal by Löwdin's method, and our own script averages over energy, so counts and shares are approximate.", "A shell's centre is the mean energy of the middle 80% of its filled states, over all its element's atoms, and its marks are the means around their 10% and 90% points. Its count includes its share of the bonds, so a formally empty shell has one too.", "Energies are from the Fermi level, and states are counted down to −12 eV, or −17 for Ti 3d, In 5s and In 5p. A shell may have gaps between its marks, so its centre is a mean and needn't be a level. Weight in a distant band can pull a mark far out, and the centre too.", "Densities of states are of both spins, and are converged to about 5%, except beside narrow peaks and in dips. Those at the Fermi level are averaged over about 0.1 eV, so beside a steep edge they take in its tail.", "The rest of the states lies in shells that aren't named, such as most elements' outer s, or in no orbital, as between the atoms. Most metals' empty p shells aren't projected on, so their neighbours' counts and shares take in part of that weight.", "These states are calculated without spin–orbit coupling, which would split In 5p."], "structure": {"cell": {"a": 4.389, "c": 21.412}, "sites": [["Ti", "3a", 0, 0, 0], ["Ti", "6c", 0, 0, 0.2486], ["Ru", "6c", 0, 0, 0.119], ["Ru", "6c", 0, 0, 0.3715], ["In", "3b", 0, 0, 0.5]], "relaxed_in": "r²SCAN", "starting_structure": "a guess, made by putting other elements into another crystal's structure, and relaxing or resizing it with learned potentials"}, "values": {"filled_shells": {"Ti 3d": {"electrons_per_atom": 2.7, "centre_eV": -2.18, "lower_mark_eV": -4.0, "upper_mark_eV": -0.5}, "Ru 4d": {"electrons_per_atom": 7.4, "centre_eV": -2.26, "lower_mark_eV": -3.9, "upper_mark_eV": -0.7}, "In 5s": {"electrons_per_atom": 1.1, "centre_eV": -6.47, "lower_mark_eV": -7.9, "upper_mark_eV": -1.6}, "In 5p": {"electrons_per_atom": 2.3, "centre_eV": -3.21, "lower_mark_eV": -5.0, "upper_mark_eV": -0.6}}, "states_at_the_fermi_level_per_eV_per_atom": 0.61, "mean_states_per_eV_per_atom_in_ranges_from_the_fermi_level": {"−1.5 to 0 eV": 1.09, "−0.3 to 0 eV": 0.8, "0 to 0.3 eV": 0.35, "0 to 1.5 eV": 0.38}, "shares_at_the_fermi_level_percent": {"Ru 4d": 39, "Ti 3d": 34, "In 5p": 8, "In 5s": 2, "the rest": 17}, "states_at_the_fermi_level_per_eV_per_atom_of_its_element": {"Ti 3d": 0.55, "Ru 4d": 0.47, "In 5s": 0.088, "In 5p": 0.41}}, "ground_state": {"method": "r²SCAN", "program": "our DFT code", "energy_above_hull_meV_per_atom": 9, "magnetic_order": "none"}, "notes_on_the_results": {"notes": ["Within 1.5 eV of the Fermi level the density of states, per eV and atom and averaged over about 0.1 eV, is highest (1.66) at the upper end of that range. Within 1.5 eV of the Fermi level it is lowest (0.005) at +0.70 eV."]}, "run_times": {"this_property": ["Our DFT code, r²SCAN single point with density of states (8 atoms, 10×10×10 k-mesh, 18×18×18 k-mesh for the density of states): 31 s on 16 vCPUs (AMD EPYC)."]}}